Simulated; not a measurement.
{"title": "Fe dissolved in NbB₂", "series": ["Fe in conducting borides, oxides and phosphides, between the sites", "Fe in conducting borides, oxides and phosphides, on a metal's site", "Fe in conducting borides, oxides and phosphides, on a non-metal's site", "Guests in NbB₂, between the sites", "Guests in NbB₂, on the B site", "Guests in NbB₂, on the Nb site"], "method": "Plane-wave PAW DFT in our DFT code, in a neutral periodic cell of the ideal crystal, of fixed size, at 0 K, with no zero-point energy or spin–orbit coupling. The learned potential PET-OMat-S 1.0 proposed starting structures, and gives none of the values. r²SCAN relaxed them with quicker settings: a 2×2×2 k-mesh, a smearing of 0.2 eV, coarser grids, larger cores for a host's late metals, and plane waves that fade out around 390 eV. r²SCAN's energies are single points at those structures, on a 6×6×5 mesh (interpolated from a coarser one) with that cutoff at 510 eV and a search for lower electronic and magnetic states, and are extrapolated from a smearing of 0.1 eV to none. PBEsol, RPBE and optB86b-vdW gave single points on the coarse mesh, with spin only where r²SCAN has moments and with those structures stretched to each one's own lattice, and take r²SCAN's correction for the mesh.", "definitions": "A solution energy is that of putting one guest atom in the crystal, and is positive where that costs energy. The guest comes from body-centred cubic Fe, whose atoms' moments, in μB, are 2.6 in r²SCAN, 2.1 in PBEsol, 2.2 in RPBE and 2.1 in optB86b-vdW. A removed host atom joins its own pure element (body-centred cubic Nb; α-rhombohedral B), so energies for different sites aren't for one equilibrium. A relaxation volume is by how much the defect would swell the crystal at a fixed shape (which the bulk modulus also assumes), from the cell's pressure. The strain energy is roughly what that swelling would take off the solution energy, and hasn't been taken off.", "known_errors": "These solution energies haven't been checked against measurements. In tests, a final mesh 1.6 times as dense moved 9 solution energies by 0.03 eV on average (0.9% of their size, and 0.06 eV at most). Cells of twice the size moved 15 solution energies by 0.05 eV on average (1.4% of their size, and 0.19 eV at most). VASP in our DFT code's place moved 9 solution energies by 0.01 eV on average (0.3% of their size, and 0.03 eV at most).", "host": {"name": "NbB₂", "structure": "AlB₂ type", "space_group": "P6/mmm (191)", "r²SCAN lattice constants, Å": [3.102, 3.102, 3.324], "r²SCAN bulk modulus, GPa": 297, "supercell": "192 sites, at least 12.41 Å from their images", "formation energy, eV per atom": {"r²SCAN": -0.75, "PBEsol": -0.79, "RPBE": -0.71, "optB86b-vdW": -0.74}, "r²SCAN mean Bader charges, e": {"Nb": 1.42, "B": -0.71}}, "sites": {"on the Nb site": {"solution energy, eV": {"against pure Nb": {"r²SCAN": 2.16, "PBEsol": 2.25, "RPBE": 2.02, "optB86b-vdW": 2.11}}, "agreement": "r²SCAN, PBEsol, RPBE and optB86b-vdW put it from 2.02 to 2.25 eV, a spread of 11% of r²SCAN's value.", "in r²SCAN": {"guest's nearest atoms' distances, Å": {"B": [2.39, 2.4, 2.4, 2.4, 2.4, 2.4, 2.43, 2.44, 2.44, 2.44, 2.44, 2.44], "Nb": [3.09, 3.1, 3.1, 3.1, 3.1, 3.1]}, "guest's Bader charge, e": 0.92, "guest's Bader volume, Å³": 9.2, "guest's moment, μB": 2.98, "relaxation volume, Å³": -2.6, "those distances in the perfect crystal, Å": {"B": [2.44, 2.44, 2.44, 2.44, 2.44, 2.44, 2.44, 2.44, 2.44, 2.44, 2.44, 2.44], "Nb": [3.1, 3.1, 3.1, 3.1, 3.1, 3.1]}, "guest's distance from the site, Å": 0.03, "largest move of a host atom, Å": 0.03, "strain energy of the fixed cell, eV": 0.0, "atoms around the guest (x y z from it, Å)": "B 0.00 1.77 1.61; B -1.53 0.88 1.61; B 0.00 -1.77 1.61; B -1.53 -0.89 1.61; B 1.54 0.88 1.61; B 1.54 -0.89 1.61; B 0.00 1.77 -1.67; B -1.53 0.88 -1.67; B 0.00 -1.77 -1.67; B -1.53 -0.89 -1.67; B 1.54 0.88 -1.67; B 1.54 -0.89 -1.67; Nb -1.55 2.68 -0.03; Nb -3.10 0.00 -0.03; Nb 1.55 2.68 -0.03; Nb -1.55 -2.68 -0.03; Nb 3.10 0.00 -0.03; Nb 1.55 -2.68 -0.03; Nb 0.00 0.00 3.31; Nb 0.00 0.00 -3.37"}}, "on the B site": {"solution energy, eV": {"against pure B": {"r²SCAN": 1.23, "PBEsol": 0.81, "RPBE": 0.92, "optB86b-vdW": 0.79}}, "agreement": "r²SCAN, PBEsol, RPBE and optB86b-vdW put it from 0.79 to 1.23 eV, a spread of 36% of r²SCAN's value.", "in r²SCAN": {"guest's nearest atoms' distances, Å": {"B": [1.89, 1.89, 1.9]}, "guest's Bader charge, e": -0.67, "guest's Bader volume, Å³": 10.6, "guest's moment, μB": 0.0, "relaxation volume, Å³": 7.0, "those distances in the perfect crystal, Å": {"B": [1.79, 1.79, 1.79]}, "guest's distance from the site, Å": 0.0, "largest move of a host atom, Å": 0.11, "strain energy of the fixed cell, eV": 0.03, "atoms around the guest (x y z from it, Å)": "B 1.64 0.94 0.00; B -1.64 0.94 0.00; B 0.00 -1.90 0.00; Nb 0.00 1.82 -1.72; Nb 0.00 1.82 1.72; Nb -1.58 -0.92 -1.72; Nb 1.58 -0.92 -1.72; Nb 1.58 -0.92 1.72; Nb -1.58 -0.92 1.72; B -1.57 2.70 0.00; B 1.57 2.70 0.00; B -3.13 0.00 0.00; B 3.13 0.00 0.00; B -1.56 -2.72 0.00; B 1.56 -2.72 0.00; B 0.00 -0.01 3.32; B 0.00 -0.01 -3.32"}}, "added, as an interstitial": {"solution energy, eV": {"r²SCAN": 5.38, "PBEsol": 4.96, "RPBE": 4.88, "optB86b-vdW": 4.81}, "agreement": "r²SCAN, PBEsol, RPBE and optB86b-vdW put it from 4.81 to 5.38 eV, a spread of 11% of r²SCAN's value.", "in r²SCAN": {"form": "The guest is on a site of B, 0.1 Å from its centre. Empty or shared site: B (1.7 Å from the guest). An atom of B (1.9 Å from the guest) lies off the sites, 1.54 Å from an atom of B. An atom of B (1.9 Å from the guest) lies off the sites, 1.54 Å from an atom of B.", "guest's nearest atoms' distances, Å": {"B": [1.91, 1.91, 1.94, 1.94]}, "guest's moment, μB": 0.0, "relaxation volume, Å³": 16.6, "atoms around the guest (x y z from it, Å)": "B 1.61 -1.03 0.00; B -1.61 -1.03 0.00; B 0.00 1.78 0.77; B 0.00 1.78 -0.77; Nb 0.00 -1.91 -1.73; Nb -1.63 0.78 -1.84; Nb 1.63 0.78 -1.84; Nb 0.00 -1.91 1.73; Nb -1.63 0.78 1.84; Nb 1.63 0.78 1.84; B 1.44 2.56 0.00; B -1.44 2.56 0.00; B -3.11 -0.10 0.00; B 3.11 -0.10 0.00; B -1.56 -2.79 0.00; B 1.56 -2.79 0.00; B 0.00 -0.10 -3.36; B 0.00 -0.10 3.36; B -3.05 1.68 0.00; B 3.05 1.68 0.00", "strain energy of the fixed cell, eV": 0.14}}}, "notes_on_the_results": {"doubts": ["In r²SCAN this ideal crystal would gain by forming vacancies at any chemical potentials, so a real one probably differs from it, and nothing is given for an equilibrium."]}, "run_times": ["r²SCAN relaxation of the perfect supercell, in our DFT code (192 atoms): 84 s on 16 vCPUs (AMD EPYC).", "r²SCAN single points at the full cutoff, on the fine mesh with a search for lower electronic states, and on the coarse mesh, in our DFT code (192 atoms): 1,303 s on 32 vCPUs (Intel Xeon).", "single points in PBEsol, RPBE, optB86b-vdW, in our DFT code (192 atoms): 372 s on 8 vCPUs (Intel Xeon).", "relaxations of a reference crystal or molecule in each functional, in our DFT code, 8 runs (1 to 36 atoms): 7 to 52 s each on 8 vCPUs (AMD EPYC).", "a search for single sites' forms with the learned potential PET-OMat-S 1.0, which only proposes structures, 2 runs (192 atoms): 119 to 158 s each on 4 vCPUs (AMD EPYC).", "r²SCAN relaxations of one site, in our DFT code, 2 runs (192 atoms): 430 to 664 s each on 8 vCPUs (AMD EPYC 9755).", "r²SCAN single points at the full cutoff, on the fine mesh with a search for lower electronic states, and on the coarse mesh, in our DFT code, 7 runs (192 to 193 atoms): 35 to 46 s each on one H100.", "single points in PBEsol, RPBE, optB86b-vdW, in our DFT code, 3 runs (192 to 193 atoms): 14 to 42 s each on one H100.", "a search for forms and paths with the learned potential PET-OMat-S 1.0, which only proposes structures (193 atoms): 2,750 s on 8 vCPUs (AMD EPYC).", "a stretch of the search for the lowest path, which is many r²SCAN relaxations and elastic bands, in our DFT code (193 atoms): 498 s on one H100."]}